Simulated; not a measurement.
{"formula": "Cs3PoF8", "space_group": "I-42m", "property": "magnetocrystalline anisotropy and orbital moments", "method": {"name": "r²SCAN with spin–orbit coupling, by second variation with a local stand-in for r²SCAN's exchange–correlation kernel in the spins' response", "program": "dft", "known_error": "On 20 ferromagnetic metals in our tests, given their measured structures and orders, it had the measured easy direction for 15 and the anisotropy constant within a factor of two for 10, but another order can reverse its sign."}, "notes": ["These values belong to the calculated collinear order, which may well not be the real one, and another order would have others.", "The finest k-mesh has 1,728 points, with 140 empty bands and a smearing of 0.1 eV.", "An element's sites are numbered as they come in the structure.", "The remaining notes are on the crystal's structure and ground state.", "Nearly all the compounds of Po from which the hull is built are copies of like elements' compounds, so a missing competing phase is likelier than usual.", "Without a U, r²SCAN can turn an insulating oxide or halide with moments into a metal.", "r²SCAN can give a metal moments that are too large, or that the real one lacks, and can choose the wrong order."], "caution": "The crystal's structure or ground state is in some doubt; see the notes after the results.", "values": {"anisotropy_constant_MJ_per_m3": null}, "structure": {"cell": {"a": 7.265, "c": 9.377}, "sites": [["Cs", "2a", 0, 0, 0], ["Cs", "4d", 0, 0.5, 0.25], ["Po", "2b", 0, 0, 0.5], ["F", "8i", 0.123, 0.123, 0.3119], ["F", "8i", 0.2009, 0.2009, 0.5648]], "relaxed_in": "r²SCAN", "starting_structure": "a guess, made by putting other elements into another crystal's structure, with its cell estimated from like compounds, by learned potentials and a fit to DFT's volumes"}, "ground_state": {"method": "r²SCAN", "program": "dft", "energy_above_hull_meV_per_atom": 0, "magnetic_order": "ferromagnetic", "kind_of_order_is_decided_in_this_method": false}, "notes_on_the_results": {"notes": ["None of the figures below is given as a value, since it is an oxide or a halide that comes out as a metal, which is often false and then spoils the anisotropy.", "Spin–orbit coupling is added to the collinear state by second variation. In r²SCAN the spin moments within atomic spheres are Po 0.13, F1 0.10, F2 0.10 μB. The magnetic atoms are taken to be those of Po, F1 and F2.", "The easy axis comes out as c. Spins at right angles to it, along a, cost 0.0024 meV per magnetic atom more, so K = 0.0139 MJ/m³, to within about 0.0029 from the k-points and their smearing.", "Orbital moments within atomic spheres are all under 0.002 μB.", "The remaining notes are on the crystal's structure and ground state.", "The magnetic order is undecided, since a rougher run with opposed spins, which are slight within the atomic spheres, ended near or below parallel spins and wasn't followed up."]}, "run_times": {"this_property": ["r²SCAN single point with force-theorem magnetic anisotropy, 2 runs (12 atoms, 6×6×6 k-mesh, spin-polarised): 1.7 min and 4.3 min (12×12×12 k-mesh for the non-self-consistent bands) on 16 vCPUs (Intel Xeon).", "pymatgen, Ewald sums of magnetic dipoles: 1 s on 4 vCPUs (AMD EPYC).", "Together these used 97 vCPU-minutes."]}}